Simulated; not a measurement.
{"formula": "Fr2NiH6", "space_group": "Fm-3m", "property": "relaxed structure and formation energy", "method": {"name": "r²SCAN", "program": "dft", "known_error": "On compounds other than oxides and halides in our tests, it missed measured formation enthalpies by 0.06 eV per atom and volumes by 1.6% on average."}, "notes": ["DFT took every step of the relaxation. No distortion of lower symmetry was looked for, except any that an order of spins or orbitals brings, so the crystal may be unstable against one.", "The values with spin–orbit coupling rest on a further run, with no atom moved. All the others leave it out.", "The hull is built from a list of measured and predicted phases of these elements, in the same method. Most of those were relaxed by a learned potential and then loosely by DFT, which in a few left the potential's cell as it was.", "The formation energy leaves out zero-point energy, which matters with so much hydrogen.", "Our list of phases has no other structure of this formula, so none was compared.", "Nearly all the compounds of Fr from which the hull is built are copies of like elements' compounds, so a missing competing phase is likelier than usual.", "Francium has no stable isotope, so this crystal is radioactive.", "The gap in r²SCAN is typically 20 to 30% too narrow, by our tests.", "With spin–orbit coupling a gap in r²SCAN is usually too narrow, so it needn't be nearer the real one than the gap without."], "values": {"formation_energy_eV_per_atom": -0.232, "energy_above_hull_meV_per_atom": 0, "band_gap_eV": 3.81, "gap_is_direct": false, "least_direct_gap_eV": 3.83, "density_g_per_cm3": 4.72, "volume_Å3_per_atom": 19.98, "magnetic_order": "none", "formation_energy_with_spin_orbit_eV_per_atom": -0.234, "band_gap_with_spin_orbit_eV": 3.68, "least_direct_gap_with_spin_orbit_eV": 3.68, "dimensions_of_bonding": 3, "is_polar": false, "nearest_neighbours_Å": {"Ni–H": 1.5, "Fr–H": 3.25}, "neighbours": {"Fr": "12 H at 3.25 Å", "Ni": "6 H at 1.50 Å [NiH₆ octahedron]", "H": "1 Ni at 1.50 Å and 4 Fr at 3.25 Å"}, "shortest_distances_of_other_pairs_Å": {"Fr–Ni": 3.88}, "lowest_mixture_of_other_formulas": [{"formula": "Fr2NiH4", "space_group": "P4_2/mnm", "share_of_atoms": 0.778, "formation_energy_eV_per_atom": -0.209, "structure_is_by_analogy": true}, {"formula": "H2", "share_of_atoms": 0.222}], "energy_above_that_mixture_meV_per_atom": -69}, "structure": {"cell": {"a": 8.959}, "sites": [["Fr", "8c", 0.25, 0.25, 0.25], ["Ni", "4a", 0, 0, 0], ["H", "24e", 0.1674, 0, 0]], "relaxed_in": "r²SCAN", "before_relaxation": {"source": "a guess, made by putting other elements into another crystal's structure, with its cell estimated from like compounds, by learned potentials and a fit to DFT's volumes", "space_group": "Fm-3m", "cell": {"a": 8.932}, "sites": [["Fr", "8c", 0.25, 0.25, 0.25], ["Ni", "4a", 0, 0, 0], ["H", "24e", 0.1704, 0, 0]]}}, "notes_on_the_results": {"notes": ["The formation energy is relative to bcc Fr (a calculated form, as the solid has never been made), ferromagnetic fcc Ni and H₂ molecules.", "The relaxed crystal is itself among the listed phases, one built by analogy with a form of Cs₂PtH₆.", "No moments survive from a start with parallel spins.", "The band gap is indirect, from Γ to X. The least direct gap lies at X."]}, "run_times": {"relaxation_and_ground_state": ["r²SCAN single point, 3 runs (9 atoms): from 4 s (3×3×3 k-mesh) to 15 s (4×4×4 k-mesh, spin-polarised) on 4 vCPUs (Intel Xeon), summing to 29 s.", "r²SCAN relaxation (9 atoms, 4×4×4 k-mesh, 4 steps): 27 s on 4 vCPUs (Intel Xeon).", "r²SCAN single point with band energies, 2 runs (9 atoms, 4×4×4 k-mesh): 5 s (bands at 33 k-points) and 12 s (bands at 17 k-points) on 4 vCPUs (Intel Xeon).", "r²SCAN+SOC single point with band energies (9 atoms, 3×3×3 k-mesh, bands at 9 k-points): 22 s on 4 vCPUs (Intel Xeon).", "r²SCAN+SOC single point with band energies (9 atoms, 3×3×3 k-mesh, with a search for the band edges over many further k-points): 23 s on 16 vCPUs (Intel Xeon).", "Together these used 12 vCPU-minutes."]}}